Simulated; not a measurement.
{"material": "C2/m TaSb₂(20-1) on F-43m SiC(110)", "family": "metals on semiconductors and insulators", "design": {"substrate": "SiC", "film": "TaSb2", "fit": 1}, "method": "One abrupt interface between two stoichiometric slabs in vacuum, at 0 K, with the film strained to the substrate. Indices are on the axes of each space group's standard setting. Each crystal was relaxed beforehand in r²SCAN+rVV10 in VASP. The learned potential PET-MAD ranked its faces and endings, and with D3 chose the arrangement, and but for magnetic metals and some other magnets set the film's thinning and inner displacements and each slab's far face, which DFT holds as they are. r²SCAN+rVV10 in our DFT code (PAW, 480 eV, dipole correction) relaxed up to 6 Å on each side of the interface, and the same atoms of each slab alone, for up to three pairs of endings. The values are those of the pair with the highest work of separation less the cost of its two cuts, which is the potential's less what the bare slabs gain in DFT. Band edges are those of the unstrained bulk crystals in HSE06, plus any spin–orbit shift from r²SCAN in VASP, lined up by the atoms' potentials in each slab's middle, and followed to the interface along any field there.", "check_against_measurements": {"summary": "The barriers were compared with published measurements on 249 pairs, whatever face was measured and with a pair's two barriers related by its measured gap, and were 0.45 eV off for electrons and 0.53 for holes (root mean square), with the largest misses on wide gaps. Their differences between two substrates under one metal beat predicting none, though for electrons only narrowly without the gaps of over 5 eV, but those between two metals on one substrate didn't: they were 0.44 eV off against 0.38, though 70% of those measured at 0.2 eV or more had the right sign. The works were compared with those of 62 pairs, mostly from liquid drops on ceramics or glass and then raised by 28% (the median by which the solid metals' calculated surface energies exceed their liquids' measured surface tensions), and were 0.76 J/m² too high on average, most of all on nitrides, SiC and diamond, and their differences were worse than predicting none (1.04 against 0.54 J/m²). The dipole is unchecked. Where two metals' barriers were calculated to differ by 0.65 eV or more, the measured difference was typically a third of that, so a ranking of metals is the calculation's, and may not hold in real contacts. The 25 electron barriers that were calculated at 0.6 eV or less, with 1.5 eV or more for holes, were 0.5 eV too low on average. About a fifth of the library was added after this comparison: most of its magnets, ordered alloys and semimetals, every crystal of over 24 atoms, and those with Pr, Nd or a noble gas. Eleven electron barriers with those metals, seven of them Cr's, were then 0.77 eV off, or 0.43 without Cr on BN, which was 2.2 eV too low. Three more were stopped unfinished.", "properties": {"electron barrier": {"bar": "missed, with an error in a change of substrate of 0.63 eV, against a bar of 0.40 and 1.31 for predicting no change", "least_change_taken_as_resolved": "0.65 eV"}, "hole barrier": {"bar": "missed, with an error in a change of substrate of 0.80 eV, against a bar of 0.40 and 1.71 for predicting no change", "least_change_taken_as_resolved": "0.8 eV"}}, "failed": {"a barrier's change between two metals on one substrate": "an error of 0.44 eV, against a bar of 0.40 and 0.38 for predicting no change", "work of separation": "an error in a change of 1.04 J/m², against a bar of 0.45 and 0.54 for predicting no change"}}, "known_limit": "Against measurements of liquid metals on crystals with a gap, this method's works of separation did worse than predicting no change. They are those of ideal, clean faces, and can be many times the measured ones, above all on diamond, SiC and nitrides. Our DFT code often warns that a k-mesh, which is shifted off Γ, lacks the crystal's symmetry. For 107 bulk crystals with that warning, the HSE06 gaps were within 0.1 eV of VASP's. Its effect on the slabs is untested.", "warnings": ["Nothing tests how far the two crystals would react in time, or whether this interface could be grown. Other faces, endings or oxygen contents can give very different values."], "caution": "Some of these results are doubtful; see the notes after them.", "substrate": {"formula": "SiC", "space_group": "F-43m", "lattice_lengths_A": [4.35, 4.35, 4.35], "face": "(110)", "cells_in_the_ending": 1, "outer_planes_before_relaxing": "SiC, SiC at 1.5 Å", "on_the_relaxed_bare_face": "each element's outermost atom lies at a depth of 0.0 Å for C and 0.2 Å for Si", "hse06_gap_eV": 2.22, "r2scan_rvv10_gap_without_spin_orbit_coupling_eV": 1.68, "spin_orbit_coupling_included": false, "bare_ionisation_energy_eV": 6.72, "bare_electron_affinity_eV": 4.5}, "film": {"formula": "TaSb2", "space_group": "C2/m", "lattice_lengths_A": [10.245, 3.672, 8.328], "face": "(20-1)", "cells_in_the_ending": 1, "outer_planes_before_relaxing": "Sb, Sb at 0.3 Å, Ta at 1.0 Å, Ta at 2.1 Å", "on_the_relaxed_bare_face": "each element's outermost atom lies at a depth of 0.0 Å for Sb and 1.1 Å for Ta", "note": "The lattice lengths are the unstrained crystal's, and the bare levels the strained film's.", "bare_work_function_eV": 4.89}, "fit": "3 cells of TaSb₂(20-1) on 6 of SiC(110), with [132] along [1-1-4], in 80.3 Å² and 198 atoms; the film is strained by +4.2% and −3.3% in the plane and +0.1% along its normal", "values": {"electron_barrier_eV": 0.56, "hole_barrier_eV": 1.66, "work_of_separation_J_per_m2": 1.8, "shortest_distance_across_A": 2.18, "interface_dipole_eV": -0.17}, "standard_errors": {}, "definitions": {"electron_barrier_eV": "The substrate's conduction edge less the Fermi level.", "hole_barrier_eV": "The Fermi level less the substrate's valence edge.", "work_of_separation_J_per_m2": "The energy to part the interface into two relaxed slabs, with the film still strained.", "shortest_distance_across_A": "The shortest distance between an atom of the substrate and one of the film.", "interface_dipole_eV": "How far joining raises the film's levels against the substrate's, from where a common vacuum level puts them."}, "search": ["the learned potential PET-MAD, with D3's dispersion, relaxed 32 placings, and has a work of separation of 1.72 J/m² for this one", "SiC ends, before relaxing and in one cell of its face, in SiC, SiC at 1.5 Å", "TaSb₂ ends, before relaxing and in one cell of its face, in Sb, Sb at 0.3 Å, Ta at 1.0 Å, Ta at 2.1 Å"], "other_endings": [], "bonding": "shortest distance across 2.18 Å (Sb–C, the film's atom first); contacts within 1.17 times their covalent radii and 0.7 Å of both atoms' shortest: Sb–C 5.0 per nm² at 2.18–2.33 Å, Ta–C 2.5 per nm² at 2.42–2.57 Å, Sb–Si 7.5 per nm² at 2.46–2.92 Å, Ta–Si 2.5 per nm² at 2.76–2.78 Å", "structure": {"cell_A": [[3.076, 8.701, 0.0], [-9.228, 0.0, 0.0], [0.0, 0.0, 46.08]], "symbols": "Si C Si C Si C Si C Si C Si C Si C Si C Si C Si C Si C Si C Si C Si C Si C Si C Si C Si C Si C Si C Si C Si C Si C Si C Si C Si C Si C Si C Si C Si C Si C Si C Si C Si C Si C Si C Si C Si C Si C Si C Si C Si C Si C Si C Si C Si C Si C Si C Si C Si C Si C Si C Si C Si C Si C Si C Si C Si C Si C Si C Si C Si C Si C Si C Si C Si C Si C Si C Si C Si C Si C Si C Sb Sb Ta Ta Sb Sb Sb Sb Ta Ta Sb Sb Sb Sb Ta Ta Sb Sb Sb Sb Ta Ta Sb Sb Sb Sb Ta Ta Sb Sb Sb Sb Ta Ta Sb Sb Sb Sb Ta Ta Sb Sb Sb Sb Ta Ta Sb Sb Sb Sb Ta Ta Sb Sb", "substrate_atoms": 144, "positions_from_the_learned_potential_A": [[-4.62, 1.95, 7.3], [-6.15, 1.13, 7.07], [-6.15, 0.0, 8.54], [-4.62, 3.29, 8.57], [-4.62, 2.17, 10.14], [-6.15, 1.08, 10.12], [-6.15, 0.0, 11.66], [-4.62, 3.27, 11.66], [-4.61, 2.18, 13.2], [-6.15, 1.09, 13.2], [-6.15, 0.0, 14.73], [-4.61, 3.26, 14.73], [-4.61, 2.18, 16.27], [-6.15, 1.09, 16.27], [-6.15, 0.0, 17.81], [-4.61, 3.26, 17.81], [-4.62, 2.18, 19.35], [-6.15, 1.08, 19.34], [-3.07, 8.67, 20.85], [-4.62, 3.28, 20.88], [-4.61, 2.15, 22.39], [-6.16, 1.1, 22.31], [-6.24, 0.1, 23.84], [-4.52, 3.1, 23.95], [-4.62, 6.3, 7.3], [-6.15, 5.48, 7.07], [-6.15, 4.35, 8.54], [-4.62, 7.64, 8.57], [-4.62, 6.52, 10.14], [-6.15, 5.43, 10.12], [-6.15, 4.35, 11.66], [-4.62, 7.62, 11.66], [-4.61, 6.53, 13.2], [-6.15, 5.44, 13.2], [-6.15, 4.35, 14.73], [-4.61, 7.61, 14.73], [-4.61, 6.53, 16.27], [-6.15, 5.44, 16.27], [-6.15, 4.35, 17.81], [-4.61, 7.61, 17.81], [-4.62, 6.52, 19.35], [-6.15, 5.44, 19.37], [-6.16, 4.38, 20.93], [-4.61, 7.59, 20.9], [-4.64, 6.53, 22.49], [-6.14, 5.43, 22.55], [-6.02, 4.25, 24.11], [-4.72, 7.78, 23.93], [-1.54, 1.95, 7.3], [-3.08, 1.13, 7.07], [-3.08, 0.0, 8.54], [-1.54, 3.29, 8.57], [-1.54, 2.17, 10.14], [-3.08, 1.08, 10.12], [-3.08, 0.0, 11.66], [-1.54, 3.27, 11.66], [-1.54, 2.18, 13.2], [-3.08, 1.09, 13.2], [-3.08, 0.0, 14.73], [-1.54, 3.26, 14.73], [-1.54, 2.18, 16.27], [-3.08, 1.09, 16.27], [-3.08, 0.0, 17.81], [-1.54, 3.26, 17.81], [-1.54, 2.17, 19.33], [-3.08, 1.08, 19.35], [0.01, 8.67, 20.88], [-1.54, 3.3, 20.84], [-1.53, 2.16, 22.31], [-3.07, 1.1, 22.36], [-3.15, 0.12, 23.95], [-1.43, 3.2, 23.82], [-1.54, 6.3, 7.3], [-3.08, 5.48, 7.07], [-3.08, 4.35, 8.54], [-1.54, 7.64, 8.57], [-1.54, 6.52, 10.14], [-3.08, 5.43, 10.12], [-3.08, 4.35, 11.66], [-1.54, 7.62, 11.66], [-1.54, 6.53, 13.2], [-3.08, 5.44, 13.2], [-3.08, 4.35, 14.73], [-1.54, 7.61, 14.73], [-1.54, 6.53, 16.27], [-3.08, 5.44, 16.27], [-3.08, 4.35, 17.81], [-1.54, 7.61, 17.81], [-1.53, 6.52, 19.35], [-3.08, 5.45, 19.34], [-3.09, 4.37, 20.86], [-1.53, 7.59, 20.9], [-1.55, 6.53, 22.49], [-3.08, 5.45, 22.45], [-3.02, 4.14, 23.77], [-1.64, 7.76, 23.91], [-7.69, 1.95, 7.3], [-0.0, 1.13, 7.07], [-0.0, 0.0, 8.54], [-7.69, 3.29, 8.57], [-7.69, 2.17, 10.14], [-0.0, 1.08, 10.12], [-0.0, 0.0, 11.66], [-7.69, 3.27, 11.66], [-7.69, 2.18, 13.2], [0.0, 1.09, 13.2], [-9.23, 0.0, 14.73], [-7.69, 3.26, 14.73], [-7.69, 2.18, 16.27], [0.0, 1.09, 16.27], [-9.23, 0.0, 17.81], [-7.69, 3.26, 17.81], [-7.69, 2.18, 19.34], [0.0, 1.09, 19.34], [-6.15, 8.67, 20.85], [-7.7, 3.29, 20.86], [-7.67, 2.16, 22.34], [-0.0, 1.11, 22.31], [-0.17, 0.06, 23.81], [-7.56, 3.18, 23.87], [1.53, 6.3, 7.3], [-0.0, 5.48, 7.07], [-0.0, 4.35, 8.54], [1.54, 7.64, 8.57], [1.54, 6.52, 10.14], [-0.0, 5.43, 10.12], [-0.0, 4.35, 11.66], [1.54, 7.62, 11.66], [1.54, 6.53, 13.2], [0.0, 5.44, 13.2], [0.0, 4.35, 14.73], [1.54, 7.61, 14.73], [1.54, 6.53, 16.27], [0.0, 5.44, 16.27], [0.0, 4.35, 17.81], [1.54, 7.61, 17.81], [1.54, 6.52, 19.36], [0.0, 5.45, 19.34], [-0.0, 4.38, 20.87], [1.55, 7.58, 20.93], [1.53, 6.54, 22.56], [0.01, 5.45, 22.46], [0.11, 4.19, 23.83], [1.42, 7.7, 24.07], [-4.96, 7.64, 39.01], [-4.67, 1.32, 38.78], [-2.3, 7.34, 37.88], [-2.7, 2.71, 36.86], [-3.43, 0.02, 36.31], [-4.05, 8.27, 35.86], [-4.61, 5.71, 33.93], [-1.09, 8.18, 33.61], [-3.87, 8.39, 32.97], [-2.27, 0.84, 31.82], [-5.05, 1.05, 31.18], [-3.58, 6.42, 30.87], [-2.11, 0.96, 28.77], [-5.75, 0.65, 28.46], [-3.39, 6.62, 28.04], [-3.94, 1.87, 26.38], [-1.51, 7.77, 26.12], [-5.2, 7.27, 26.0], [-2.91, 4.74, 39.01], [0.46, 7.12, 38.78], [-0.25, 4.44, 37.88], [2.42, 8.51, 36.86], [1.69, 5.82, 36.31], [-2.0, 5.37, 35.86], [-2.56, 2.81, 33.93], [0.96, 5.28, 33.61], [-1.82, 5.49, 32.97], [-6.37, 6.64, 31.82], [0.07, 6.85, 31.18], [-1.53, 3.52, 30.87], [-6.22, 6.75, 28.91], [-0.6, 6.33, 28.59], [-1.34, 3.61, 27.97], [1.28, 7.68, 26.65], [0.55, 5.05, 26.16], [-3.14, 4.68, 26.15], [-0.86, 1.84, 39.01], [-6.72, 4.22, 38.78], [-7.42, 1.54, 37.88], [-4.75, 5.61, 36.86], [-5.48, 2.92, 36.31], [0.05, 2.47, 35.86], [2.57, 8.61, 33.93], [-6.22, 2.38, 33.61], [0.23, 2.59, 32.97], [-4.32, 3.74, 31.82], [-7.1, 3.95, 31.18], [-8.71, 0.62, 30.87], [-4.14, 3.82, 28.91], [-7.78, 3.36, 28.54], [-8.57, 0.71, 27.9], [-5.93, 4.72, 26.85], [-6.84, 1.95, 25.75], [-1.16, 1.82, 25.66]], "relaxed_positions_A": [[-4.62, 1.95, 7.3], [-6.15, 1.13, 7.07], [-6.15, 0.0, 8.54], [-4.62, 3.29, 8.57], [-4.62, 2.17, 10.14], [-6.15, 1.08, 10.12], [-6.15, 0.0, 11.66], [-4.62, 3.27, 11.66], [-4.61, 2.18, 13.2], [-6.15, 1.09, 13.2], [-6.15, 0.0, 14.73], [-4.61, 3.26, 14.73], [-4.61, 2.18, 16.27], [-6.15, 1.09, 16.27], [-6.15, 0.0, 17.81], [-4.61, 3.26, 17.81], [-4.62, 2.18, 19.35], [-6.15, 1.08, 19.35], [-3.06, 8.67, 20.87], [-4.63, 3.28, 20.89], [-4.6, 2.16, 22.4], [-6.15, 1.09, 22.35], [-6.16, 0.08, 23.88], [-4.51, 3.09, 23.99], [-4.62, 6.3, 7.3], [-6.15, 5.48, 7.07], [-6.15, 4.35, 8.54], [-4.62, 7.64, 8.57], [-4.62, 6.52, 10.14], [-6.15, 5.43, 10.12], [-6.15, 4.35, 11.66], [-4.62, 7.62, 11.66], [-4.61, 6.53, 13.2], [-6.15, 5.44, 13.2], [-6.15, 4.35, 14.73], [-4.61, 7.61, 14.73], [-4.61, 6.53, 16.27], [-6.15, 5.44, 16.27], [-6.15, 4.35, 17.81], [-4.61, 7.61, 17.81], [-4.62, 6.52, 19.36], [-6.15, 5.44, 19.37], [-6.15, 4.38, 20.95], [-4.61, 7.59, 20.92], [-4.64, 6.54, 22.51], [-6.15, 5.45, 22.57], [-6.02, 4.26, 24.14], [-4.7, 7.83, 24.0], [-1.54, 1.95, 7.3], [-3.08, 1.13, 7.07], [-3.08, 0.0, 8.54], [-1.54, 3.29, 8.57], [-1.54, 2.17, 10.14], [-3.08, 1.08, 10.12], [-3.08, 0.0, 11.66], [-1.54, 3.27, 11.66], [-1.54, 2.18, 13.2], [-3.08, 1.09, 13.2], [-3.08, 0.0, 14.73], [-1.54, 3.26, 14.73], [-1.54, 2.18, 16.27], [-3.08, 1.09, 16.27], [-3.08, 0.0, 17.81], [-1.54, 3.26, 17.81], [-1.54, 2.18, 19.34], [-3.08, 1.08, 19.34], [0.01, 8.68, 20.88], [-1.55, 3.3, 20.85], [-1.53, 2.16, 22.32], [-3.07, 1.1, 22.34], [-3.19, 0.14, 23.95], [-1.44, 3.21, 23.84], [-1.54, 6.3, 7.3], [-3.08, 5.48, 7.07], [-3.08, 4.35, 8.54], [-1.54, 7.64, 8.57], [-1.54, 6.52, 10.14], [-3.08, 5.43, 10.12], [-3.08, 4.35, 11.66], [-1.54, 7.62, 11.66], [-1.54, 6.53, 13.2], [-3.08, 5.44, 13.2], [-3.08, 4.35, 14.73], [-1.54, 7.61, 14.73], [-1.54, 6.53, 16.27], [-3.08, 5.44, 16.27], [-3.08, 4.35, 17.81], [-1.54, 7.61, 17.81], [-1.54, 6.52, 19.35], [-3.08, 5.45, 19.34], [-3.1, 4.37, 20.87], [-1.53, 7.58, 20.9], [-1.54, 6.49, 22.47], [-3.09, 5.44, 22.45], [-3.02, 4.16, 23.82], [-1.61, 7.68, 23.89], [-7.69, 1.95, 7.3], [-0.0, 1.13, 7.07], [-0.0, 0.0, 8.54], [-7.69, 3.29, 8.57], [-7.69, 2.17, 10.14], [-0.0, 1.08, 10.12], [-0.0, 0.0, 11.66], [-7.69, 3.27, 11.66], [-7.69, 2.18, 13.2], [0.0, 1.09, 13.2], [-9.23, 0.0, 14.73], [-7.69, 3.26, 14.73], [-7.69, 2.18, 16.27], [0.0, 1.09, 16.27], [-9.23, 0.0, 17.81], [-7.69, 3.26, 17.81], [-7.69, 2.18, 19.35], [0.0, 1.09, 19.34], [-6.15, 8.67, 20.86], [-7.69, 3.29, 20.88], [-7.67, 2.15, 22.36], [-0.0, 1.11, 22.32], [-0.17, 0.11, 23.85], [-7.57, 3.16, 23.9], [1.53, 6.3, 7.3], [-0.0, 5.48, 7.07], [-0.0, 4.35, 8.54], [1.54, 7.64, 8.57], [1.54, 6.52, 10.14], [-0.0, 5.43, 10.12], [-0.0, 4.35, 11.66], [1.54, 7.62, 11.66], [1.54, 6.53, 13.2], [0.0, 5.44, 13.2], [0.0, 4.35, 14.73], [1.54, 7.61, 14.73], [1.54, 6.53, 16.27], [0.0, 5.44, 16.27], [0.0, 4.35, 17.81], [1.54, 7.61, 17.81], [1.54, 6.53, 19.37], [0.0, 5.45, 19.34], [0.01, 4.37, 20.88], [1.54, 7.59, 20.94], [1.53, 6.55, 22.59], [0.02, 5.43, 22.46], [0.1, 4.19, 23.86], [1.41, 7.74, 24.12], [-4.98, 7.71, 39.1], [-4.69, 1.4, 38.87], [-2.32, 7.41, 37.96], [-2.72, 2.78, 36.94], [-3.45, 0.09, 36.39], [-4.08, 8.34, 35.95], [-4.63, 5.78, 34.01], [-1.11, 8.25, 33.69], [-3.89, 8.46, 33.06], [-2.29, 0.91, 31.91], [-5.08, 1.12, 31.27], [-3.6, 6.49, 30.96], [-2.13, 1.02, 28.81], [-5.76, 0.69, 28.43], [-3.39, 6.66, 28.09], [-4.07, 1.79, 25.98], [-1.54, 7.69, 26.1], [-5.2, 7.3, 26.06], [-2.93, 4.81, 39.1], [0.44, 7.2, 38.87], [-0.27, 4.51, 37.96], [2.4, 8.58, 36.94], [1.67, 5.89, 36.39], [-2.03, 5.44, 35.95], [-2.58, 2.88, 34.01], [0.94, 5.35, 33.69], [-1.84, 5.56, 33.06], [-6.39, 6.71, 31.91], [0.05, 6.92, 31.27], [-1.55, 3.59, 30.96], [-6.2, 6.82, 28.96], [-0.6, 6.39, 28.64], [-1.37, 3.67, 28.04], [1.28, 7.68, 26.68], [0.48, 5.06, 26.18], [-3.23, 4.66, 26.22], [-0.88, 1.91, 39.1], [-6.74, 4.3, 38.87], [-7.45, 1.61, 37.96], [-4.78, 5.68, 36.94], [-5.51, 2.99, 36.39], [0.02, 2.54, 35.95], [2.55, 8.68, 34.01], [-6.24, 2.45, 33.69], [0.21, 2.66, 33.06], [-4.34, 3.81, 31.91], [-7.13, 4.02, 31.27], [-8.73, 0.69, 30.96], [-4.14, 3.96, 29.04], [-7.82, 3.42, 28.61], [-8.57, 0.76, 27.94], [-5.98, 4.75, 26.88], [-6.95, 2.11, 25.83], [-1.17, 1.83, 25.71]], "largest_force_eV_per_A": 0.135}, "notes_on_the_results": {"warnings": ["Alone, the slab of SiC has states deep in its gap, as a face that isn't fully reconstructed does. Its bare levels, the dipole and the work may therefore be far from a real surface's, and so may the line-up where the crystals hardly bond.", "TaSb₂ has few states at its Fermi level, which its faces, strain or doping can therefore move, and it's calculated without spin–orbit coupling."]}, "run_times": ["structure search with the learned potential PET-MAD and D3 (198 atoms): 479 s on 16 vCPUs (AMD EPYC).", "r²SCAN+rVV10 potentials and edges of a bulk crystal in our DFT code (2 atoms): 6 s on 16 vCPUs (Intel Xeon).", "HSE06 band edges of a bulk crystal in our DFT code (2 atoms): 8 s on 16 vCPUs (Intel Xeon).", "r²SCAN+rVV10 relaxation of a slab in our DFT code, 3 runs (54 to 198 atoms): 45 to 1,479 s each on 16 vCPUs (AMD EPYC, Intel Xeon).", "r²SCAN+rVV10 single point of a slab in our DFT code (198 atoms): 817 s on 60 vCPUs (Intel Xeon).", "r²SCAN+rVV10 single point of a slab in our DFT code, 2 runs (54 to 144 atoms): 173 to 440 s each on 16 vCPUs (Intel Xeon)."]}